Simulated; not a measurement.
{"material": "amorphous Si₈₃Al₁₇ oxide", "family": "silicate, aluminate and oxynitride glasses", "design": {"Al": 17, "Mg": 0, "Sr": 0, "La": 0, "Y": 0, "Sc": 0, "Ta": 0, "Ti": 0, "nitrogen": 0}, "nominal_atomic_percent": {"Si": 28.47, "Al": 5.83, "O": 65.69}, "method": "One small cell of this glass, which a learned potential quenched from the melt. r²SCAN in the DFT code relaxed the atoms without spin, in a cell whose volume the potential had set, and HSE06 was run on the result. A gap lies between a cell's highest filled and lowest empty levels at Γ, so tail and defect states count. The formation energy is from the elements' crystals and O₂ and N₂ molecules, with no correction. The quench is many orders of magnitude faster than any real melt's, and the glass has no hydrogen or pores, so a deposited film may be denser or lighter. This composition may crystallise or unmix when it is really melted.", "check_against_measurements": "None of these values has been checked against measurements.", "atoms_in_the_cell": {"Al": 4, "O": 52, "Si": 23}, "shows_crystalline_order": false, "formation_energy_ev_per_atom": -2.952, "r2scan_gap_ev": 5.08, "hse06_gap_ev": 6.214, "relaxation": {"converged": true, "steps": 5, "energy_change_ev": -0.072, "largest_force_left_ev_per_angstrom": 0.028}, "structure_from_the_learned_potential": {"cubic_cell_side_angstrom": 10.549, "positions_angstrom": {"Al": [[2.025, 2.613, 1.704], [6.476, 4.003, 9.627], [6.718, 8.98, 0.756], [1.377, 2.791, 5.104]], "O": [[2.759, 5.063, 10.018], [1.819, 1.742, 6.401], [0.052, 0.396, 0.376], [1.064, 6.948, 10.124], [9.072, 0.002, 6.388], [9.896, 8.851, 9.546], [6.245, 3.102, 1.908], [2.142, 9.309, 0.258], [9.111, 6.948, 0.651], [2.49, 1.193, 0.852], [7.569, 3.645, 5.08], [7.852, 5.237, 2.266], [1.382, 6.761, 4.394], [7.848, 3.783, 0.077], [2.535, 2.894, 8.727], [7.179, 7.824, 2.37], [5.837, 2.64, 8.873], [0.446, 4.343, 8.684], [5.816, 5.527, 9.382], [8.918, 2.835, 2.438], [1.167, 6.18, 6.932], [5.513, 7.356, 7.461], [2.989, 7.145, 1.322], [8.169, 9.887, 0.676], [3.275, 9.528, 2.689], [6.695, 0.56, 7.504], [9.583, 6.501, 8.58], [1.063, 3.429, 0.509], [1.699, 0.453, 8.835], [2.025, 4.356, 5.225], [5.606, 9.55, 3.767], [3.579, 6.499, 5.789], [0.937, 8.426, 2.413], [9.393, 0.609, 3.829], [9.521, 6.965, 3.29], [4.668, 1.297, 3.063], [9.455, 4.841, 6.581], [8.872, 0.611, 8.981], [5.427, 9.994, 1.236], [10.027, 2.867, 4.978], [5.499, 2.465, 6.26], [4.033, 0.979, 7.756], [6.005, 7.202, 4.814], [10.502, 8.955, 4.794], [5.739, 5.073, 6.284], [6.284, 8.017, 9.965], [3.484, 3.42, 2.139], [7.959, 9.005, 4.611], [8.572, 2.435, 7.189], [0.998, 2.277, 3.267], [5.119, 3.761, 4.083], [3.779, 7.299, 9.379]], "Si": [[1.672, 3.906, 9.66], [10.461, 5.481, 7.691], [4.853, 2.889, 2.747], [2.072, 5.915, 5.59], [8.292, 0.855, 7.521], [9.34, 10.226, 10.203], [0.325, 7.766, 3.745], [5.373, 7.053, 9.072], [7.739, 3.714, 1.677], [1.617, 0.254, 10.458], [2.492, 1.511, 7.875], [2.658, 6.636, 10.338], [5.962, 3.743, 5.431], [10.059, 7.306, 9.904], [4.715, 10.294, 2.627], [9.226, 9.929, 4.918], [2.377, 8.62, 1.703], [6.659, 8.376, 3.941], [8.855, 3.478, 6.015], [5.49, 1.659, 7.658], [8.468, 6.704, 2.111], [9.885, 2.084, 3.459], [5.174, 6.577, 6.09]]}}, "structure_relaxed_by_dft": {"cubic_cell_side_angstrom": 10.549, "positions_angstrom": {"Al": [[2.041, 2.612, 1.699], [6.465, 4.0, 9.625], [6.691, 9.011, 0.706], [1.382, 2.817, 5.134]], "O": [[2.786, 5.064, 10.07], [1.826, 1.785, 6.437], [0.04, 0.406, 0.373], [1.071, 6.929, 10.102], [9.061, 0.002, 6.376], [9.893, 8.846, 9.563], [6.262, 3.078, 1.924], [2.114, 9.304, 0.245], [9.123, 6.932, 0.655], [2.486, 1.175, 0.874], [7.571, 3.674, 5.1], [7.844, 5.231, 2.276], [1.382, 6.78, 4.385], [7.843, 3.786, 0.079], [2.585, 2.895, 8.774], [7.168, 7.815, 2.355], [5.84, 2.636, 8.868], [0.501, 4.349, 8.687], [5.808, 5.519, 9.361], [8.938, 2.846, 2.433], [1.17, 6.2, 6.927], [5.517, 7.36, 7.447], [2.982, 7.164, 1.311], [8.15, 9.91, 0.675], [3.234, 9.538, 2.682], [6.689, 0.537, 7.514], [9.579, 6.491, 8.585], [1.07, 3.421, 0.52], [1.698, 0.485, 8.849], [2.027, 4.379, 5.213], [5.562, 9.506, 3.743], [3.582, 6.511, 5.779], [0.91, 8.426, 2.395], [9.412, 0.616, 3.818], [9.511, 6.968, 3.299], [4.667, 1.274, 3.065], [9.486, 4.821, 6.611], [8.872, 0.595, 8.971], [5.382, 9.983, 1.21], [10.028, 2.868, 4.995], [5.522, 2.446, 6.255], [4.035, 0.973, 7.76], [6.021, 7.183, 4.813], [10.489, 8.953, 4.787], [5.715, 5.063, 6.29], [6.308, 8.01, 9.934], [3.51, 3.407, 2.131], [7.934, 9.04, 4.572], [8.553, 2.423, 7.197], [1.007, 2.3, 3.285], [5.114, 3.741, 4.091], [3.784, 7.295, 9.368]], "Si": [[1.71, 3.913, 9.684], [10.493, 5.486, 7.711], [4.865, 2.861, 2.756], [2.074, 5.943, 5.586], [8.28, 0.84, 7.523], [9.334, 10.221, 10.209], [0.315, 7.773, 3.735], [5.373, 7.049, 9.056], [7.741, 3.714, 1.676], [1.609, 0.256, 10.463], [2.508, 1.532, 7.902], [2.665, 6.643, 10.335], [5.962, 3.733, 5.435], [10.066, 7.3, 9.906], [4.684, 10.271, 2.607], [9.22, 9.938, 4.902], [2.355, 8.623, 1.686], [6.644, 8.364, 3.917], [8.858, 3.476, 6.037], [5.495, 1.644, 7.658], [8.462, 6.706, 2.104], [9.9, 2.104, 3.47], [5.175, 6.574, 6.085]]}}, "run_times": ["a learned potential's quench at 7 K/ps in LAMMPS, 4 melts to a run, 4 runs (400 to 402 atoms): 3,629 to 4,315 s each on 4 vCPUs (AMD EPYC).", "a learned potential's quench of 6 small cells in LAMMPS (79 atoms): 252 s on 4 vCPUs (AMD EPYC).", "r²SCAN relaxation, 6 runs (79 to 81 atoms): 21 to 43 s each on 16 vCPUs (AMD EPYC, Intel Xeon).", "r²SCAN single point, 6 runs (79 to 81 atoms): 6 to 11 s each on 16 vCPUs (AMD EPYC, Intel Xeon).", "HSE06 single point, 6 runs (79 to 81 atoms): 14 to 33 s each on 16 vCPUs (AMD EPYC, Intel Xeon)."]}